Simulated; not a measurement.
{"formula": "Mg3Ga8", "space_group": "Immm", "property": "Bader charges", "method": {"name": "r²SCAN, with Bader's analysis of the density", "program": "our DFT code", "known_error": "In our tests on over 100 crystals, our DFT code's and VASP's mean charges of an element differed by 0.01 e in the median, and by about 0.3 e at most, in perchlorates, where our DFT code's match a calculation with all the electrons."}, "notes": ["Sites are numbered by element in the order of the structure's list, and are given only where an element's atoms differ by 0.05 e or more.", "A Bader charge is not an oxidation state: in a salt it's usually smaller, and in an alloy it also counts how the atoms share the space.", "Our own script averages the atoms' charges, and gives any maximum of the density on a bond between two like atoms of a non-metal or metalloid to those atoms.", "Electrons between the atoms, as in an electride, count as an atom's unless the density has a maximum there."], "values": {"mean_charges_e": {"Mg": 1.52, "Ga": -0.57}, "charges_of_unlike_sites_e": {"Ga1": -0.06, "Ga2": -0.83, "Ga3": -0.87, "Ga4": -0.53}, "mean_basin_volumes_Å3": {"Mg": 8.3, "Ga": 23.6}}, "structure": {"cell": {"a": 3.989, "b": 4.136, "c": 25.892}, "sites": [["Mg", "2a", 0, 0, 0], ["Mg", "4j", 0.5, 0, 0.3684], ["Ga", "4i", 0, 0, 0.2528], ["Ga", "4i", 0, 0, 0.4539], ["Ga", "4j", 0.5, 0, 0.0945], ["Ga", "4j", 0.5, 0, 0.188]], "relaxed_in": "r²SCAN", "starting_structure": "a guess, made by putting other elements into another crystal's structure, and relaxing or resizing it with learned potentials"}, "ground_state": {"method": "r²SCAN", "program": "our DFT code", "energy_above_hull_meV_per_atom": 94, "magnetic_order": "none"}, "run_times": {"this_property": ["Our DFT code, r²SCAN single point with Bader charges (11 atoms, 400 k-points): 51 s on 4 vCPUs (Intel Xeon)."]}}